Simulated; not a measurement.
{"formula": "CsGaCl3", "space_group": "P-1", "property": "orbital make-up of the electronic states", "method": {"name": "r²SCAN+rVV10, with Löwdin's projections of the states", "program": "our DFT code", "known_error": "In our tests on 61 crystals, our DFT code and VASP agreed within 0.05 eV on a centre and 1 point on a share nine times in ten, but another choice of orbitals often changes a share by 10 to 60% of itself, and typically moves a centre by 0.1 eV, or by 0.3 for an early metal's d and 0.7 for a metal's p."}, "notes": ["Our DFT code projects the states on free atoms' orbitals, made orthogonal by Löwdin's method, and our own script averages over energy, so counts and shares are approximate.", "A shell's centre is the mean energy of the middle 80% of its filled states, over all its element's atoms, and its marks are the means around their 10% and 90% points. Its count includes its share of the bonds, so a formally empty shell has one too.", "Energies are from the valence-band top, and states are counted down to −17 eV. A shell may have gaps between its marks, so its centre is a mean and needn't be a level. Weight in a distant band can pull a mark far out, and the centre too.", "The shares of the highest filled and the lowest empty state are means over any states that are degenerate with them. Those within 0.3 eV can differ, since a flatter band nearby can outweigh that state.", "The rest of the states lies in shells that aren't named, such as most elements' outer s, or in no orbital, as between the atoms. Most metals' empty p shells aren't projected on, so their neighbours' counts and shares take in part of that weight.", "The empty d shell of Cs isn't projected on, so the other atoms' shares take in part of that weight.", "These states are calculated without spin–orbit coupling, which would split Cs 5p.", "The remaining notes are on the crystal's structure and ground state.", "The gap of a halide in r²SCAN+rVV10 is typically 25 to 35% too narrow, by our tests."], "structure": {"cell": {"a": 5.781, "b": 7.229, "c": 8.168, "alpha": 66.99, "beta": 82.31, "gamma": 87.09}, "sites": [["Cs", "2i", 0.2511, 0.1916, 0.1731], ["Ga", "2i", 0.073, 0.3961, 0.6374], ["Cl", "2i", 0.1957, 0.7356, 0.12], ["Cl", "2i", 0.2644, 0.1205, 0.6352], ["Cl", "2i", 0.2922, 0.5689, 0.7337]], "relaxed_in": "r²SCAN+rVV10", "starting_structure": "a guess, made by putting other elements into another crystal's structure, and relaxing or resizing it with learned potentials"}, "values": {"filled_shells": {"Cs 5p": {"electrons_per_atom": 6.0, "centre_eV": -6.76, "lower_mark_eV": -6.8, "upper_mark_eV": -6.4}, "Ga 4s": {"electrons_per_atom": 1.0, "centre_eV": -6.23, "lower_mark_eV": -14.8, "upper_mark_eV": -0.9}, "Ga 4p": {"electrons_per_atom": 1.6, "centre_eV": null, "lower_mark_eV": null, "upper_mark_eV": -0.7}, "Cl 3p": {"electrons_per_atom": 5.5, "centre_eV": -2.06, "lower_mark_eV": -4.0, "upper_mark_eV": -1.1}}, "shares_within_0.3_eV_of_the_valence_band_top_percent": {"Cl 3p": 62, "Ga 4p": 21, "Ga 4s": 14, "the rest": 4}, "shares_within_0.3_eV_of_the_conduction_band_bottom_percent": {"Ga 4s": 50, "Cl 3p": 28, "Ga 4p": 3, "the rest": 19}, "shares_of_the_highest_filled_state_percent": {"Cl 3p": 65, "Ga 4p": 20, "Ga 4s": 13, "the rest": 3}, "shares_of_the_lowest_empty_state_percent": {"Ga 4s": 49, "Cl 3p": 26, "Ga 4p": 3, "the rest": 22}}, "ground_state": {"method": "r²SCAN+rVV10", "program": "our DFT code", "energy_above_hull_meV_per_atom": 0, "magnetic_order": "none"}, "notes_on_the_results": {"notes": ["Part of Ga 4p lies far down, among the s bands, which pull its lower mark down to −14.9 eV, and can pull its centre too, which comes out at −5.49 eV, so neither is given as a value.", "The highest energy at which Cs 5p holds most of the states is −6.66 eV, and the next band begins 0.50 eV above that."]}, "run_times": {"this_property": ["Our DFT code, r²SCAN+rVV10 single point with density of states (10 atoms, 80 k-points, 720-point k-mesh for the density of states): 37 s on 16 vCPUs (AMD EPYC)."]}}